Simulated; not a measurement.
{"formula": "Sr3As2", "space_group": "I-42d", "property": "band gap", "method": {"name": "HSE06, without phonons or spin–orbit coupling", "program": "dft", "known_error": "In our tests on 27 semiconductors to which it gave under 1 eV, HSE06 missed the measured gap by 0.2 eV on average."}, "notes": ["Whether the gap is direct is left open, since the calculated cell is nearly 3 copies of a smaller one, whose bands it folds together."], "caution": "The crystal's structure or ground state is in some doubt; see the notes after the results.", "structure": {"cell": {"a": 9.496, "c": 28.368}, "sites": [["Sr", "16e", 0.0625, 0.1878, 0.0652], ["Sr", "16e", 0.0692, 0.1907, 0.3905], ["Sr", "16e", 0.0818, 0.1618, 0.7315], ["As", "8c", 0, 0, 0.1634], ["As", "8d", 0.3791, 0.25, 0.125], ["As", "16e", 0.1469, 0.2398, 0.2876]], "relaxed_in": "r²SCAN+rVV10", "starting_structure": "a guess, made by putting other elements into another crystal's structure, and relaxing or resizing it with learned potentials"}, "values": {"band_gap_eV": 0.48, "gap_type": null, "least_direct_gap_eV": null, "band_gap_with_spin_orbit_eV": null}, "ground_state": {"method": "r²SCAN+rVV10", "program": "dft", "energy_above_hull_meV_per_atom": 15, "band_gap_eV": 0.22, "magnetic_order": "none"}, "notes_on_the_results": {"notes": ["HSE06 with spin–orbit coupling wasn't run, since it would probably need more memory than a run is given here.", "The remaining notes are on the crystal's structure and ground state.", "The crystal lies 15 meV per atom above another structure of this formula, one built by analogy with a form of Sc₃As₂, in space group Pnma."]}, "run_times": {"this_property": ["HSE06 single point with band energies, 2 runs (40 atoms, 9 k-points): 87 s (bands at 1 k-point) and 2.5 min (bands at 3 k-points) on 32 vCPUs (Intel Xeon).", "r²SCAN single point (40 atoms, 9 k-points): 52 s on 4 vCPUs (Intel Xeon).", "r²SCAN single point (40 atoms, 32 k-points): 25 s on 16 vCPUs (Intel Xeon).", "r²SCAN single point with band energies, 2 runs (40 atoms, 32 k-points): 66 s (bands at 7 k-points) and 92 s (bands at 29 k-points) on 16 vCPUs (Intel Xeon).", "r²SCAN+SOC single point with band energies (40 atoms, 16 k-points, with a search for the band edges over many further k-points): 19 min on 16 vCPUs (Intel Xeon).", "Together these used 7.9 vCPU-hours.", "Of these, the runs added for a study of the band edges with spin–orbit coupling (methods run: r²SCAN, r²SCAN+SOC) used 5.8 vCPU-hours.", "A calculation may also rest on runs that weren't added for it."]}}